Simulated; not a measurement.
{"formula": "Rb2SrAs2O7", "space_group": "C2/c", "property": "band gap", "method": {"name": "HSE06, without phonons or spin–orbit coupling, but for the values that name the coupling", "program": "dft", "known_error": "In our tests on crystals other than halides to which it gave 4 to 6 eV, HSE06 missed 14 measured band gaps by 0.4 eV on average, nearly always too narrow, and 28 edges of absorption by as much, either way."}, "structure": {"cell": {"a": 10.647, "b": 6.016, "c": 13.785, "beta": 107.01}, "sites": [["Rb", "8f", 0.1502, 0.2115, 0.6707], ["Sr", "4c", 0.25, 0.25, 0], ["As", "8f", 0.0275, 0.2803, 0.3688], ["O", "4e", 0, 0.1387, 0.25], ["O", "8f", 0.1065, 0.4832, 0.8615], ["O", "8f", 0.1142, 0.0913, 0.4485], ["O", "8f", 0.1244, 0.3221, 0.1227]], "relaxed_in": "r²SCAN", "starting_structure": "a guess, made by putting other elements into another crystal's structure, and relaxing or resizing it with learned potentials"}, "values": {"band_gap_eV": 5.58, "gap_type": "direct", "valence_top_at": "Γ", "conduction_bottom_at": "Γ", "least_direct_gap_eV": 5.58, "band_gap_with_spin_orbit_eV": 5.58}, "ground_state": {"method": "r²SCAN", "program": "dft", "energy_above_hull_meV_per_atom": 0, "band_gap_eV": 4.43, "magnetic_order": "none"}, "notes_on_the_results": {"notes": ["Spin–orbit coupling doesn't change the gap in r²SCAN on this structure, and so is taken not to change HSE06's."]}, "run_times": {"this_property": ["HSE06 single point with band energies (24 atoms, 15 k-points, bands at 5 k-points): 31 s on 16 vCPUs (Intel Xeon).", "r²SCAN+SOC single point with band energies (24 atoms, 30 k-points, with a search for the band edges over many further k-points): 29 s on 16 vCPUs (AMD EPYC).", "Together these used 16 vCPU-minutes.", "Of these, the runs added for a study of the band edges with spin–orbit coupling (methods run: r²SCAN+SOC) used 7.7 vCPU-minutes.", "A calculation may also rest on runs that weren't added for it."]}}